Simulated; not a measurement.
{"title": "Ga dissolved in TaB₂", "series": ["Ga in conducting borides, oxides and phosphides, between the sites", "Ga in conducting borides, oxides and phosphides, on a metal's site", "Ga in conducting borides, oxides and phosphides, on a non-metal's site", "Guests in TaB₂, between the sites", "Guests in TaB₂, on the B site", "Guests in TaB₂, on the Ta site"], "method": "Plane-wave PAW DFT in our DFT code, in a neutral periodic cell of the ideal crystal, of fixed size, at 0 K, with no zero-point energy or spin–orbit coupling. The learned potential PET-OMat-S 1.0 proposed starting structures, and gives none of the values. r²SCAN relaxed them with quicker settings: a 2×2×2 k-mesh, a smearing of 0.2 eV, coarser grids, larger cores for a host's late metals, and plane waves that fade out around 390 eV. r²SCAN's energies are single points at those structures, on a 6×6×5 mesh (interpolated from a coarser one) with that cutoff at 390 eV and a search for lower electronic and magnetic states, and are extrapolated from a smearing of 0.1 eV to none. PBEsol, RPBE and optB86b-vdW gave single points on the coarse mesh, with spin only where r²SCAN has moments and with those structures stretched to each one's own lattice, and take r²SCAN's correction for the mesh. Tantalum has 13 valence electrons.", "definitions": "A solution energy is that of putting one guest atom in the crystal, and is positive where that costs energy. The guest comes from orthorhombic (α) Ga. A removed host atom joins its own pure element (body-centred cubic Ta; α-rhombohedral B), so energies for different sites aren't for one equilibrium. A relaxation volume is by how much the defect would swell the crystal at a fixed shape (which the bulk modulus also assumes), from the cell's pressure. The strain energy is roughly what that swelling would take off the solution energy, and hasn't been taken off.", "known_errors": "These solution energies haven't been checked against measurements. In tests, a final mesh 1.6 times as dense moved 9 solution energies by 0.03 eV on average (0.9% of their size, and 0.06 eV at most). Cells of twice the size moved 15 solution energies by 0.05 eV on average (1.4% of their size, and 0.19 eV at most). VASP in our DFT code's place moved 9 solution energies by 0.01 eV on average (0.3% of their size, and 0.03 eV at most).", "host": {"name": "TaB₂", "structure": "AlB₂ type", "space_group": "P6/mmm (191)", "r²SCAN lattice constants, Å": [3.09, 3.09, 3.304], "r²SCAN bulk modulus, GPa": 315, "supercell": "192 sites, at least 12.36 Å from their images", "formation energy, eV per atom": {"r²SCAN": -0.68, "PBEsol": -0.71, "RPBE": -0.63, "optB86b-vdW": -0.66}, "r²SCAN mean Bader charges, e": {"Ta": 1.53, "B": -0.76}}, "sites": {"on the Ta site": {"solution energy, eV": {"against pure Ta": {"r²SCAN": 4.2, "PBEsol": 4.11, "RPBE": 3.87, "optB86b-vdW": 3.98}}, "agreement": "r²SCAN, PBEsol, RPBE and optB86b-vdW put it from 3.87 to 4.20 eV, a spread of 8% of r²SCAN's value.", "in r²SCAN": {"guest's nearest atoms' distances, Å": {"B": [2.42, 2.42, 2.42, 2.42, 2.43, 2.43, 2.43, 2.43, 2.43, 2.43, 2.43, 2.43], "Ta": [3.09, 3.09, 3.09, 3.1, 3.1, 3.1]}, "guest's Bader charge, e": 1.1, "guest's Bader volume, Å³": 9.3, "guest's moment, μB": 0.0, "relaxation volume, Å³": 0.8, "those distances in the perfect crystal, Å": {"B": [2.43, 2.43, 2.43, 2.43, 2.43, 2.43, 2.43, 2.43, 2.43, 2.43, 2.43, 2.43], "Ta": [3.09, 3.09, 3.09, 3.09, 3.09, 3.09]}, "guest's distance from the site, Å": 0.0, "largest move of a host atom, Å": 0.06, "strain energy of the fixed cell, eV": 0.0, "atoms around the guest (x y z from it, Å)": "B 0.00 -1.77 1.66; B 0.00 1.77 1.66; B 0.00 -1.77 -1.66; B 0.00 1.77 -1.66; B -1.53 -0.88 -1.66; B -1.53 -0.88 1.66; B -1.53 0.88 1.66; B -1.53 0.89 -1.66; B 1.54 -0.88 1.66; B 1.54 0.89 1.66; B 1.54 -0.88 -1.66; B 1.54 0.88 -1.66; Ta -3.09 0.00 0.00; Ta -1.55 -2.68 0.00; Ta -1.55 2.68 0.00; Ta 3.10 0.00 0.00; Ta 1.55 -2.68 0.00; Ta 1.55 2.68 0.00; Ta 0.00 0.00 3.36; Ta 0.00 0.00 -3.37"}}, "on the B site": {"solution energy, eV": {"against pure B": {"r²SCAN": 3.87, "PBEsol": 3.91, "RPBE": 3.95, "optB86b-vdW": 3.89}}, "agreement": "r²SCAN, PBEsol, RPBE and optB86b-vdW put it from 3.87 to 3.95 eV, a spread of 2% of r²SCAN's value.", "in r²SCAN": {"guest's nearest atoms' distances, Å": {"B": [1.97, 1.97, 1.97]}, "guest's Bader charge, e": -0.41, "guest's Bader volume, Å³": 11.5, "guest's moment, μB": 0.0, "relaxation volume, Å³": 11.2, "those distances in the perfect crystal, Å": {"B": [1.78, 1.78, 1.78]}, "guest's distance from the site, Å": 0.0, "largest move of a host atom, Å": 0.19, "strain energy of the fixed cell, eV": 0.07, "atoms around the guest (x y z from it, Å)": "B 1.71 0.98 0.00; B -1.71 0.98 0.00; B 0.00 -1.97 0.00; Ta -1.62 -0.94 1.75; Ta -1.62 -0.94 -1.76; Ta 1.62 -0.94 -1.76; Ta 1.62 -0.94 1.76; Ta 0.00 1.87 1.76; Ta 0.00 1.87 -1.76; B -1.56 2.70 0.00; B 1.56 2.70 0.00; B 1.56 -2.70 0.00; B -1.56 -2.70 0.00; B -3.12 0.00 0.00; B 3.12 0.00 0.00; B 0.00 0.00 3.31; B 0.00 0.00 -3.31"}}, "added, as an interstitial": {"solution energy, eV": {"r²SCAN": 8.48, "PBEsol": 8.61, "RPBE": 8.29, "optB86b-vdW": 8.37}, "agreement": "r²SCAN, PBEsol, RPBE and optB86b-vdW put it from 8.29 to 8.61 eV, a spread of 4% of r²SCAN's value.", "in r²SCAN": {"form": "The guest is on a site of B, 0.06 Å from its centre. Empty or shared site: B (1.7 Å from the guest). An atom of B (2.0 Å from the guest) lies off the sites, 1.56 Å from an atom of B. An atom of B (2.0 Å from the guest) lies off the sites, 1.56 Å from an atom of B.", "guest's nearest atoms' distances, Å": {"B": [1.98, 1.98, 2.02, 2.02]}, "guest's moment, μB": 0.0, "relaxation volume, Å³": 22.6, "atoms around the guest (x y z from it, Å)": "B -1.69 1.03 0.00; B 1.69 1.03 0.00; B 0.00 -1.86 -0.78; B 0.00 -1.86 0.78; Ta 0.00 1.94 -1.75; Ta 0.00 1.94 1.75; Ta -1.63 -0.83 -1.90; Ta -1.63 -0.83 1.90; Ta 1.63 -0.83 1.90; Ta 1.63 -0.83 -1.90; B -1.42 -2.56 0.00; B 1.42 -2.56 0.00; B 3.10 0.05 0.00; B -3.10 0.05 0.00; B 1.56 2.75 0.00; B -1.56 2.75 0.00; B 0.00 0.08 -3.35; B 0.00 0.08 3.35; B -3.02 -1.71 0.00; B 3.02 -1.71 0.00", "strain energy of the fixed cell, eV": 0.29}}}, "notes_on_the_results": {"doubts": ["In r²SCAN this ideal crystal would gain by forming vacancies at any chemical potentials, so a real one probably differs from it, and nothing is given for an equilibrium."]}, "run_times": ["r²SCAN relaxation of the perfect supercell, in our DFT code (192 atoms): 106 s on 16 vCPUs (AMD EPYC).", "r²SCAN single points at the full cutoff, on the fine mesh with a search for lower electronic states, and on the coarse mesh, in our DFT code (192 atoms): 793 s on 16 vCPUs (AMD EPYC).", "single points in PBEsol, RPBE, optB86b-vdW, in our DFT code (192 atoms): 202 s on 8 vCPUs (AMD EPYC).", "relaxations of a reference crystal or molecule in each functional, in our DFT code, 8 runs (1 to 36 atoms): 5 to 217 s each on 8 vCPUs (AMD EPYC, Intel Xeon).", "a search for single sites' forms with the learned potential PET-OMat-S 1.0, which only proposes structures, 2 runs (192 atoms): 63 to 73 s each on 4 vCPUs (Intel Xeon).", "r²SCAN relaxations of one site, in our DFT code, 2 runs (192 atoms): 123 to 150 s each on 8 vCPUs (AMD EPYC 9755).", "r²SCAN single points at the full cutoff, on the fine mesh with a search for lower electronic states, and on the coarse mesh, in our DFT code, 9 runs (192 to 193 atoms): 31 to 41 s each on one H100.", "single points in PBEsol, RPBE, optB86b-vdW, in our DFT code, 3 runs (192 to 193 atoms): 11 to 38 s each on one H100.", "a search for forms and paths with the learned potential PET-OMat-S 1.0, which only proposes structures (193 atoms): 5,534 s on 8 vCPUs (Intel Xeon).", "a stretch of the search for the lowest path, which is many r²SCAN relaxations and elastic bands, in our DFT code (193 atoms): 913 s on one H100."]}